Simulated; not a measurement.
{"formula": "Sr2Ca3Si7", "space_group": "P-62m", "property": "Bader charges", "method": {"name": "r²SCAN, with Bader's analysis of the density", "program": "our DFT code", "known_error": "In our tests on over 100 crystals, our DFT code's and VASP's mean charges of an element differed by 0.01 e in the median, and by about 0.3 e at most, in perchlorates, where our DFT code's match a calculation with all the electrons."}, "notes": ["Sites are numbered by element in the order of the structure's list, and are given only where an element's atoms differ by 0.05 e or more.", "A Bader charge is not an oxidation state: in a salt it's usually smaller, and in an alloy it also counts how the atoms share the space.", "Our own script averages the atoms' charges, and gives any maximum of the density on a bond between two like atoms of a non-metal or metalloid to those atoms.", "Electrons between the atoms, as in an electride, count as an atom's unless the density has a maximum there."], "structure": {"cell": {"a": 8.99, "c": 4.016}, "sites": [["Sr", "2c", "1/3", "2/3", 0], ["Ca", "3g", 0.2525, 0, 0.5], ["Si", "1a", 0, 0, 0], ["Si", "3f", 0.7353, 0, 0], ["Si", "3g", 0.5876, 0, 0.5]], "relaxed_in": "r²SCAN", "starting_structure": "a guess, made by putting other elements into another crystal's structure, and relaxing or resizing it with learned potentials"}, "values": {"mean_charges_e": {"Sr": 1.33, "Ca": 1.33, "Si": -0.95}, "charges_of_unlike_sites_e": {"Si1": -0.74, "Si2": -0.94, "Si3": -1.03}, "mean_basin_volumes_Å3": {"Sr": 20.7, "Ca": 14.5, "Si": 28.0}}, "ground_state": {"method": "r²SCAN", "program": "our DFT code", "energy_above_hull_meV_per_atom": 0, "magnetic_order": "none"}, "run_times": {"this_property": ["Our DFT code, r²SCAN single point with Bader charges (12 atoms, 432 k-points): 33 s on 4 vCPUs (AMD EPYC)."]}}